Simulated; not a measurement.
{"formula": "Ti10Ge7", "space_group": "P-31m", "property": "Bader charges", "method": {"name": "r²SCAN, with Bader's analysis of the density", "program": "our DFT code", "known_error": "In our tests on over 100 crystals, our DFT code's and VASP's mean charges of an element differed by 0.01 e in the median, and by about 0.3 e at most, in perchlorates, where our DFT code's match a calculation with all the electrons."}, "notes": ["Sites are numbered by element in the order of the structure's list, and are given only where an element's atoms differ by 0.05 e or more.", "A Bader charge is not an oxidation state: in a salt it's usually smaller, and in an alloy it also counts how the atoms share the space.", "Our own script averages the atoms' charges, and gives any maximum of the density on a bond between two like atoms of a non-metal or metalloid to those atoms.", "Electrons between the atoms, as in an electride, count as an atom's unless the density has a maximum there."], "caution": "The crystal's structure or ground state is in some doubt; see the notes after the results.", "structure": {"cell": {"a": 7.674, "c": 5.312}, "sites": [["Ti", "2c", "1/3", "2/3", 0], ["Ti", "2d", "1/3", "2/3", 0.5], ["Ti", "6k", 0.266, 0, 0.2621], ["Ge", "1a", 0, 0, 0], ["Ge", "6k", 0.3886, 0, 0.7525]], "relaxed_in": "r²SCAN", "starting_structure": "a guess, made by putting other elements into another crystal's structure, and relaxing or resizing it with learned potentials"}, "values": {"mean_charges_e": {"Ti": 1.17, "Ge": -1.67}, "charges_of_unlike_sites_e": {"Ti1": 1.08, "Ti2": 1.08, "Ti3": 1.23, "Ge1": -1.48, "Ge2": -1.7}, "mean_basin_volumes_Å3": {"Ti": 11.4, "Ge": 22.5}}, "ground_state": {"method": "r²SCAN", "program": "our DFT code", "energy_above_hull_meV_per_atom": 5, "magnetic_order": "antiferromagnetic", "kind_of_order_is_decided_in_this_method": false}, "notes_on_the_results": {"notes": ["The remaining notes are on the crystal's structure and ground state.", "The magnetic order is undecided, since the lowest states are too close to rank with confidence. Only some starts reach its moments, and DFT often gives such a metal moments that the real one lacks, so this one's may not be real."]}, "run_times": {"this_property": ["Our DFT code, r²SCAN single point with Bader charges (34 atoms, 245 k-points, spin-polarised): 7.9 min on 16 vCPUs (AMD EPYC)."]}}